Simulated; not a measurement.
{"property": "local vibrational modes of a defect", "host": "α-Al₂O₃", "formula": "Al2O3", "defect": "C on a site of Al paired with La on a site of Al", "symbol": "C_Al–La_Al", "charge": "+1", "space_group_of_the_host": "R-3c", "series": ["Local modes of C on a site of Al paired with another defect, in α-Al₂O₃", "Local modes of C_Al–La_Al in α-Al₂O₃, by charge", "Local modes of C_Al–La_Al(+1) across hosts"], "method": "Every value is calculated by DFT, and not measured, in the plane-wave PAW program VASP 6.6.1, and is in the meta-GGA r²SCAN unless it's under another method's name. The cell has 80 sites, on the lattice of r²SCAN in our DFT code, with one mean-value k-point, a cutoff of 500 eV and the PAW files Al, C_GW_new, La_GW and O_GW_new. Its charge has a uniform background, and its forces no correction for that. Each run began with a rough one in PBEsol, from neutral atoms, whose mismatch in charge can set off a BRMIX warning there. The form and spin that it starts from were the lowest at this charge in HSE06, in a search of many sites, shapes and spins in our DFT code, on an earlier build, in which this charge is stable for some Fermi levels. That leaves out states whose carrier spreads into the host's bands. Such a search misses a lower form in about 4% of cases. r²SCAN relaxed that start, and moved the light atom (C#1) by ±0.02 Å along three axes. The other force constants began as the perfect supercell's in r²SCAN, with guessed springs for new bonds. Those that a local mode needs were then calculated, by further moves along it, until at least 95% of it lay along calculated moves. That analysis is by our own code. To compare methods, the screened hybrid HSE06 and the GGAs PBEsol and RPBE were each set to relax the defect in that cell, and to move it there along the highest of those modes, up to three (only the highest of a degenerate set), allowing for a small change in their shape. All keep that one lattice. Each method's own would change its values. There is no dispersion term, spin–orbit coupling, temperature or zero-point expansion of the lattice.", "lab_check": "For modes of heavier atoms, r²SCAN passed a check against 45 measured lines in semiconductors, with none in an oxide. It found no mode for one. Its harmonic values of the rest were 2.0% off on average and 9% at worst, and its changes between defects in one host were 8% off, with the right sign in 269 of the 270 that were over 3%. HSE06 was about 2% off, and PBEsol and RPBE 3 to 4% too low. Over both H and heavier atoms, 45 isotope shifts were 4.6% off. Most of the measured lines were read in abstracts, reviews and tables, and no mode in a gap of the host's bands was among them.", "known_error": "In 95 defects in oxides, nitrides and other crystals with wide gaps, a cell of about twice this size changed local modes by 0.5% on average and 2.6% at most, but for one that relaxed otherwise. A 2×2×2 k-mesh changed those of about 120 defects by 0.2% on average and 3% at most. Harder PAW files at 950 eV changed 115 defects' modes by 0.5% on average and 7% at most. Moving every atom changed three defects' by at most 0.2%. A mode near a band's edge can count as local in one cell and not in another, and one can be missed if it's weakly localised, above all in a gap, or if it lies mostly on a displaced neighbour. Under 1,000 cm⁻¹ HSE06's values, which come from its forces, are now and then rough. ", "definitions": "A local mode here lies outside the perfect crystal's phonon bands (over 1% above their top, or in a gap and 2.5% clear of them), and has at least 30% of its kinetic energy on the light atoms and their neighbours. The defect's other atoms may have modes of their own, which are given apart, and only where they were calculated and lie over 2% above the bands. The point group is that of the atoms within about 3 Å of the defect, to 0.05 Å. Modes that it makes degenerate are given as one, at their mean, since the cell's shape and its k-points can split them, and can lower the point group too. Wavenumbers are harmonic unless they're called anharmonic, and are for each element's commonest isotope. Whether a mode shows in infrared absorption or Raman scattering isn't calculated. A light atom's force constants and own wavenumbers are with every other atom held, along its three principal axes, and aren't lines of a spectrum. Its quartiles are those of the wavenumbers among which its kinetic energy along that axis is shared once all atoms move. Inside the host's bands these are rough, since they rest mostly on the perfect crystal's force constants, and are no sharp lines. A small v is a vacancy.", "structure_in_r²SCAN": {"shape": "One C lies 0.90 Å from a 6-fold site of Al, with 3 O at 1.28 to 1.30 Å. One La lies 0.53 Å from a 6-fold site of Al, with 11 O at 2.05 to 3.06 Å. Those two atoms are 3.25 Å apart.", "point_group": "C1", "atoms_Å": {"C#1": "0.000 0.000 0.000", "O#2": "0.636 1.114 0.058", "O#3": "0.667 -1.113 -0.018", "O#4": "-1.301 -0.007 0.040", "La#5": "-0.021 2.643 -1.896"}, "largest_force_left_eV/Å": 0.009}, "electrons_in_r²SCAN": {"net_spin_μB": 0, "least_gap_within_one_spin_at_the_k_point_eV": 3.71, "energies_of_other_net_spins_above_it_unrelaxed_eV": {"2 μB": 4.47}}, "top_of_the_host's_phonon_bands_in_r²SCAN": "877 cm⁻¹, from the force constants of a perfect cell of 190 sites. Those lack the long-range field of the longest longitudinal optical waves, which may lie higher, or in a gap. Without that field a gap among the optical bands can also close, and a mode in it then isn't listed.", "local_modes": [{"r²SCAN_wavenumber_cm⁻¹": 1443, "degeneracy": 1, "lies": "65% above the host's phonon bands", "shares_of_its_kinetic_energy": {"C#1": 0.74, "O#2": 0.17, "O#3": 0.05}, "moves_for_a_longest_of_1": {"C#1": "-0.36 -0.93 -0.03", "O#2": "0.20 0.36 0.01", "O#3": "-0.04 0.22 0.00", "O#4": "0.10 0.07 0.00"}, "changes_of_bonds_with_those_moves": {"C#1–O#2": 1.4, "C#1–O#3": -0.82, "C#1–O#4": -0.47}, "direction_of_C#1's_move": "89° from the c axis", "isotopes_in_r²SCAN": [{"change": "¹³C in place of ¹²C at C#1", "wavenumber_cm⁻¹": 1401, "shift_cm⁻¹": -42.0}, {"change": "¹⁸O in place of ¹⁶O at O#2", "wavenumber_cm⁻¹": 1430, "shift_cm⁻¹": -12.9}], "by_method_cm⁻¹": {"r²SCAN": 1443, "HSE06": 1489, "PBEsol": 1432, "RPBE": 1420}, "methods'_range_as_%_of_their_mean": 4.8}, {"r²SCAN_wavenumber_cm⁻¹": 1400, "degeneracy": 1, "lies": "60% above the host's phonon bands", "shares_of_its_kinetic_energy": {"C#1": 0.75, "O#4": 0.11, "O#3": 0.1}, "moves_for_a_longest_of_1": {"C#1": "0.93 -0.36 -0.02", "O#2": "-0.11 -0.02 0.00", "O#3": "-0.19 0.25 0.01", "O#4": "-0.33 0.04 0.01"}, "changes_of_bonds_with_those_moves": {"C#1–O#2": -0.22, "C#1–O#3": -1.1, "C#1–O#4": 1.26}, "direction_of_C#1's_move": "89° from the c axis", "isotopes_in_r²SCAN": [{"change": "¹³C in place of ¹²C at C#1", "wavenumber_cm⁻¹": 1359, "shift_cm⁻¹": -40.8}], "by_method_cm⁻¹": {"r²SCAN": 1400, "HSE06": 1449, "PBEsol": 1388, "RPBE": 1375}, "methods'_range_as_%_of_their_mean": 5.3}, {"r²SCAN_wavenumber_cm⁻¹": 1058, "degeneracy": 1, "lies": "21% above the host's phonon bands", "motion": "It's mostly a motion of other atoms, with under a tenth of its kinetic energy on C#1.", "shares_of_its_kinetic_energy": {"O#3": 0.34, "O#4": 0.33, "O#2": 0.32}, "moves_for_a_longest_of_1": {"C#1": "0.10 0.08 -0.05", "O#2": "0.47 0.84 0.05", "O#3": "0.43 -0.90 0.01", "O#4": "-0.98 -0.02 0.05"}, "changes_of_bonds_with_those_moves": {"C#1–O#2": 0.85, "C#1–O#3": 1.01, "C#1–O#4": 1.09}, "by_method_cm⁻¹": {"r²SCAN": 1058, "HSE06": 1091, "PBEsol": 1043, "RPBE": 1038}, "methods'_range_as_%_of_their_mean": 5.1}], "light_atoms_in_r²SCAN": [{"atom": "C#1", "neighbours_Å": {"O#2": 1.284, "O#3": 1.297, "O#4": 1.301}, "principal_axes": [{"axis": "-0.37 -0.93 -0.02", "force_constant_eV/Å²": 70.7, "own_wavenumber_cm⁻¹": 1266, "quartiles_cm⁻¹": [870, 1440, 1440]}, {"axis": "-0.93 0.37 0.02", "force_constant_eV/Å²": 66.9, "own_wavenumber_cm⁻¹": 1231, "quartiles_cm⁻¹": [870, 1400, 1400]}, {"axis": "0.01 -0.03 1.00", "force_constant_eV/Å²": 22.8, "own_wavenumber_cm⁻¹": 718, "quartiles_cm⁻¹": [620, 810, 830]}]}], "bonds_by_method_Å": {"mean from C#1 to O#2, O#3 and O#4": {"r²SCAN": 1.294, "HSE06": 1.288, "PBEsol": 1.299, "RPBE": 1.302}}, "host_crystal": {"primitive_cell_Å": ["-4.7596 0.0000 0.0000", "2.3798 -4.1219 0.0000", "-2.3798 1.3740 4.3321"], "supercell_matrices": {"80 sites": [[-2, -2, 0], [-2, 0, 0], [0, 0, -2]]}}, "run_times": ["r²SCAN relaxation, force constants and local modes, in VASP, in the small cell (80 atoms): 1,444 s on 16 vCPUs (AMD EPYC).", "HSE06 relaxation and displacements, in VASP, in the small cell, begun again by direct minimisation as density mixing had failed (80 atoms): 18,883 s on 16 vCPUs (AMD EPYC).", "PBEsol relaxation and displacements, in VASP, in the small cell (80 atoms): 548 s on 16 vCPUs (AMD EPYC).", "RPBE relaxation and displacements, in VASP, in the small cell (80 atoms): 350 s on 16 vCPUs (AMD EPYC).", "r²SCAN single point at another spin, in VASP, in the small cell (80 atoms): 169 s on 16 vCPUs (Intel Xeon)."]}